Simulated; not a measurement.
{"series": "Reactions at a model of an amino group on oxide (silicon oxynitride, as Si(NH2)(OSiH3)3), at its H–NHSi(OSiH3)3: addition", "what_changes": "the molecule", "about": "These values are gathered from the members' own records, and the series may have further members that aren't given here. A pair of members is compared in the methods that have both. The methods disagree on it if two put it in opposite orders, each by more than any stated margin, and it's otherwise too close to tell if one is within that margin. Signs are counted likewise. A percentage is null where the mean size is within the margin. Agreement between methods doesn't show that they're right.", "quantities": [{"quantity": "the reaction's enthalpy at 298 K, in kJ/mol", "methods_and_checks": ["Single points in def2-TZVPD in PySCF, on ωB97X-D3(BJ) structures (or in a few cases ωB97X-V's) that the learned potential OrbMol-v2 proposed, with harmonic thermal terms. Each is one reaction of free molecules in the gas, which was listed by rule, and the pair may react faster in another way. Against measurements on small molecules, ωB97M-V missed three of our five marks. Its reaction enthalpies are off by 7 kJ/mol on average (8%) in 27 cases with no transition metal, which passed, and by 20 (24%) in 14 with one, which missed. Its 16 rates of abstraction are off threefold on average, which passed. Its 12 other rates are off twentyfold, and their changes between like cases by 106%, which missed. The worst are its only two of transition metals: Ti(NMe2)4 with NH3 is ten million times too slow, for no known reason, and Fe(CO)4 with H2, which changes spin, 20,000 times too fast. Its 20 activation energies are off by 7 kJ/mol (42%), which missed. In that order CCSD(T), which lacks that Ti case, is off by 6%, 16%, elevenfold, eightfold and 21%. Four more cases have no calculated rate. Nearly all the rates are of silanes and germanes, and none is of Mo, W, Ru, Rh or Ir, nor of an exchange between centres, a silylation, an addition to an oxo or a transfer of O. The second reactant is a small molecule that stands for one site of a surface, and its other groups only cap the bonds that would go on into the solid. It's free in the gas, so it lacks the solid's stiffness, crowding and neighbouring sites, and a cap that bends round and binds can set a value or a trend. Each molecule is taken as a monomer, though some dimerise, as many of Al's do. No site's model was checked against a measurement on a surface. So a small difference between two sites may be chance."], "members": [{"member": "MoO2Br2 + Si(NH2)(OSiH3)3 → MoO(NHSi(OSiH3)3)(OH)Br2", "note": "In the product the new group has bent back and binds the metal again (Mo–O 2.49 Å, order 0.16), which lowers its enthalpy and entropy. A surface may not allow that, unless it's by a neighbouring group of the site itself.", "ωB97M-V": -5.7, "PW6B95-D3(BJ)": -16.7, "PBE0-D3(BJ)": -7.7, "r²SCAN-D4": -0.1}, {"member": "MoOCl4 + Si(NH2)(OSiH3)3 → Mo(NHSi(OSiH3)3)(OH)Cl4", "ωB97M-V": 59.5, "PW6B95-D3(BJ)": 43.1, "PBE0-D3(BJ)": 47.5, "r²SCAN-D4": 45.6}, {"member": "MoOF4 + Si(NH2)(OSiH3)3 → Mo(NHSi(OSiH3)3)(OH)F4", "ωB97M-V": 53.2, "PW6B95-D3(BJ)": 41.5, "PBE0-D3(BJ)": 40.0, "r²SCAN-D4": 30.9}, {"member": "RuO4 + Si(NH2)(OSiH3)3 → RuO3(NHSi(OSiH3)3)(OH)", "note": "Its own record has doubts.", "ωB97M-V": 101.5, "PW6B95-D3(BJ)": 86.4, "PBE0-D3(BJ)": 91.4, "r²SCAN-D4": 84.3}], "agreement": {"margin": 4.0, "all methods": {"on_each_member's_sign": {"agree": 3, "disagree": 0, "too_close_to_tell": 1}, "on_each_pair's_order": {"agree": 5, "disagree": 0, "too_close_to_tell": 1}}, "PW6B95-D3(BJ) against ωB97M-V": {"on_each_member's_sign": {"agree": 4, "disagree": 0}, "on_each_pair's_order": {"agree": 5, "disagree": 0, "too_close_to_tell": 1}, "mean_difference": -13.5, "mean_absolute_difference_as_percent_of_the_mean_size": 24.6, "mean_absolute_difference_in_changes_between_members_as_percent_of_their_mean_size": 6.0}, "PBE0-D3(BJ) against ωB97M-V": {"on_each_member's_sign": {"agree": 4, "disagree": 0}, "on_each_pair's_order": {"agree": 6, "disagree": 0}, "mean_difference": -9.32, "mean_absolute_difference_as_percent_of_the_mean_size": 17.0, "mean_absolute_difference_in_changes_between_members_as_percent_of_their_mean_size": 10.8}, "r²SCAN-D4 against ωB97M-V": {"on_each_member's_sign": {"agree": 3, "disagree": 0, "too_close_to_tell": 1}, "on_each_pair's_order": {"agree": 6, "disagree": 0}, "mean_difference": -12.0, "mean_absolute_difference_as_percent_of_the_mean_size": 26.8, "mean_absolute_difference_in_changes_between_members_as_percent_of_their_mean_size": 26.5}}}, {"quantity": "the enthalpy of the fastest path's highest saddle over the free reactants at 298 K, in kJ/mol", "methods_and_checks": ["Single points in def2-TZVPD in PySCF, on ωB97X-D3(BJ) structures (or in a few cases ωB97X-V's) that the learned potential OrbMol-v2 proposed, with harmonic thermal terms. Each is one reaction of free molecules in the gas, which was listed by rule, and the pair may react faster in another way. Against measurements on small molecules, ωB97M-V missed three of our five marks. Its reaction enthalpies are off by 7 kJ/mol on average (8%) in 27 cases with no transition metal, which passed, and by 20 (24%) in 14 with one, which missed. Its 16 rates of abstraction are off threefold on average, which passed. Its 12 other rates are off twentyfold, and their changes between like cases by 106%, which missed. The worst are its only two of transition metals: Ti(NMe2)4 with NH3 is ten million times too slow, for no known reason, and Fe(CO)4 with H2, which changes spin, 20,000 times too fast. Its 20 activation energies are off by 7 kJ/mol (42%), which missed. In that order CCSD(T), which lacks that Ti case, is off by 6%, 16%, elevenfold, eightfold and 21%. Four more cases have no calculated rate. Nearly all the rates are of silanes and germanes, and none is of Mo, W, Ru, Rh or Ir, nor of an exchange between centres, a silylation, an addition to an oxo or a transfer of O. The second reactant is a small molecule that stands for one site of a surface, and its other groups only cap the bonds that would go on into the solid. It's free in the gas, so it lacks the solid's stiffness, crowding and neighbouring sites, and a cap that bends round and binds can set a value or a trend. Each molecule is taken as a monomer, though some dimerise, as many of Al's do. No site's model was checked against a measurement on a surface. So a small difference between two sites may be chance."], "members": [{"member": "MoO2Br2 + Si(NH2)(OSiH3)3 → MoO(NHSi(OSiH3)3)(OH)Br2", "note": "The highest saddle is also held by another of the model's groups (Mo–O 2.54 Å, order 0.16). Unless that is a neighbouring group of the site itself, a surface may not offer it, so the saddle may lie too low.", "ωB97M-V": 81.7, "PW6B95-D3(BJ)": 69.6, "PBE0-D3(BJ)": 70.6, "r²SCAN-D4": 73.0}, {"member": "MoOCl4 + Si(NH2)(OSiH3)3 → Mo(NHSi(OSiH3)3)(OH)Cl4", "ωB97M-V": 142.4, "PW6B95-D3(BJ)": 123.4, "PBE0-D3(BJ)": 121.1, "r²SCAN-D4": 112.6}, {"member": "MoOF4 + Si(NH2)(OSiH3)3 → Mo(NHSi(OSiH3)3)(OH)F4", "ωB97M-V": 135.9, "PW6B95-D3(BJ)": 126.8, "PBE0-D3(BJ)": 126.0, "r²SCAN-D4": 110.3}, {"member": "RuO4 + Si(NH2)(OSiH3)3 → RuO3(NHSi(OSiH3)3)(OH)", "note": "Its own record has doubts.", "ωB97M-V": 129.6, "PW6B95-D3(BJ)": 121.1, "PBE0-D3(BJ)": 115.8, "r²SCAN-D4": 102.6}], "agreement": {"margin": 4.0, "all methods": {"on_each_member's_sign": {"agree": 4, "disagree": 0}, "on_each_pair's_order": {"agree": 4, "disagree": 1, "too_close_to_tell": 1}}, "PW6B95-D3(BJ) against ωB97M-V": {"on_each_member's_sign": {"agree": 4, "disagree": 0}, "on_each_pair's_order": {"agree": 4, "disagree": 0, "too_close_to_tell": 2}, "mean_difference": -12.2, "mean_absolute_difference_as_percent_of_the_mean_size": 9.9, "mean_absolute_difference_in_changes_between_members_as_percent_of_their_mean_size": 18.3}, "PBE0-D3(BJ) against ωB97M-V": {"on_each_member's_sign": {"agree": 4, "disagree": 0}, "on_each_pair's_order": {"agree": 5, "disagree": 1}, "mean_difference": -14.0, "mean_absolute_difference_as_percent_of_the_mean_size": 11.5, "mean_absolute_difference_in_changes_between_members_as_percent_of_their_mean_size": 19.6}, "r²SCAN-D4 against ωB97M-V": {"on_each_member's_sign": {"agree": 4, "disagree": 0}, "on_each_pair's_order": {"agree": 5, "disagree": 0, "too_close_to_tell": 1}, "mean_difference": -22.8, "mean_absolute_difference_as_percent_of_the_mean_size": 18.6, "mean_absolute_difference_in_changes_between_members_as_percent_of_their_mean_size": 34.3}}}]}